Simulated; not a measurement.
{"material": "amorphous Si₆₀Al₃₄Y₆ oxynitride with 33% N", "family": "silicate, aluminate and oxynitride glasses", "design": {"Al": 34, "Mg": 0, "Sr": 0, "La": 0, "Y": 6, "Sc": 0, "Ta": 0, "Ti": 0, "nitrogen": 33}, "nominal_atomic_percent": {"Si": 23.57, "Al": 13.36, "Y": 2.36, "O": 40.67, "N": 20.03}, "method": "One small cell of this glass, which a learned potential quenched from the melt. r²SCAN in the DFT code relaxed the atoms without spin, in a cell whose volume the potential had set, and HSE06 was run on the result. A gap lies between a cell's highest filled and lowest empty levels at Γ, so tail and defect states count. The formation energy is from the elements' crystals and O₂ and N₂ molecules, with no correction. The quench is many orders of magnitude faster than any real melt's, and the glass has no hydrogen or pores, so a deposited film may be denser or lighter. This composition may crystallise, unmix or lose nitrogen when it is really melted.", "check_against_measurements": "None of these values has been checked against measurements.", "atoms_in_the_cell": {"Al": 10, "N": 16, "O": 32, "Si": 19, "Y": 2}, "shows_crystalline_order": false, "formation_energy_ev_per_atom": -2.33, "r2scan_gap_ev": 3.865, "hse06_gap_ev": 4.822, "relaxation": {"converged": true, "steps": 14, "energy_change_ev": -0.108, "largest_force_left_ev_per_angstrom": 0.052}, "structure_from_the_learned_potential": {"cubic_cell_side_angstrom": 9.914, "positions_angstrom": {"Al": [[1.96, 7.856, 6.792], [2.594, 5.393, 5.037], [3.098, 8.235, 3.039], [1.012, 0.92, 2.166], [8.403, 1.346, 9.386], [6.546, 6.431, 2.828], [9.338, 2.993, 7.685], [3.933, 4.119, 9.43], [4.845, 7.636, 5.087], [6.134, 3.441, 7.889]], "N": [[3.618, 6.011, 9.387], [1.647, 9.404, 3.186], [3.513, 8.316, 1.241], [8.616, 3.111, 4.458], [4.607, 1.274, 6.572], [4.827, 6.167, 2.183], [7.881, 6.652, 1.632], [8.251, 7.131, 8.668], [9.371, 7.41, 3.872], [6.453, 4.796, 3.639], [2.142, 0.953, 0.694], [4.726, 0.875, 1.71], [2.466, 6.079, 6.849], [7.2, 1.74, 0.902], [6.361, 3.383, 6.053], [4.414, 9.17, 4.087]], "O": [[4.428, 4.354, 7.695], [6.628, 7.386, 4.446], [6.926, 9.827, 3.015], [1.102, 4.542, 4.813], [5.343, 1.748, 4.103], [0.728, 7.865, 8.052], [1.008, 2.411, 3.166], [7.72, 2.506, 8.214], [3.194, 6.998, 4.395], [7.987, 5.71, 5.952], [5.017, 6.869, 6.674], [9.344, 0.332, 4.332], [7.297, 0.955, 5.695], [8.54, 8.207, 6.316], [6.829, 4.97, 8.396], [9.563, 4.832, 2.707], [5.16, 2.774, 9.381], [9.842, 1.935, 6.397], [9.479, 4.763, 7.921], [5.815, 7.286, 9.869], [3.21, 9.087, 6.94], [4.877, 3.545, 1.707], [3.729, 4.39, 4.104], [4.327, 0.049, 9.167], [1.164, 8.829, 5.596], [9.329, 0.556, 1.558], [8.832, 9.861, 8.413], [2.264, 3.575, 9.545], [0.126, 2.244, 9.173], [2.383, 1.425, 7.965], [7.501, 9.059, 0.568], [0.67, 6.688, 1.218]], "Si": [[5.584, 2.198, 0.983], [5.883, 1.809, 5.672], [7.391, 7.48, 0.233], [0.203, 3.712, 3.762], [8.087, 5.669, 7.772], [7.285, 4.124, 4.904], [3.6, 0.02, 0.726], [9.437, 6.423, 2.318], [0.362, 8.898, 4.18], [7.739, 0.318, 1.672], [5.355, 0.367, 3.22], [4.863, 4.619, 2.991], [9.083, 8.414, 7.871], [8.751, 1.548, 5.243], [3.761, 0.503, 7.747], [4.412, 6.958, 0.713], [4.009, 5.951, 7.587], [1.752, 2.01, 9.365], [8.153, 7.221, 5.113]], "Y": [[2.773, 0.64, 5.119], [1.228, 5.914, 9.202]]}}, "structure_relaxed_by_dft": {"cubic_cell_side_angstrom": 9.914, "positions_angstrom": {"Al": [[1.953, 7.813, 6.79], [2.57, 5.36, 5.025], [3.1, 8.207, 3.035], [1.013, 0.906, 2.164], [8.399, 1.39, 9.381], [6.547, 6.408, 2.829], [9.358, 3.035, 7.69], [3.979, 4.108, 9.495], [4.838, 7.621, 5.094], [6.16, 3.489, 7.861]], "N": [[3.636, 6.011, 9.4], [1.648, 9.395, 3.208], [3.502, 8.33, 1.243], [8.595, 3.027, 4.406], [4.601, 1.196, 6.552], [4.814, 6.206, 2.193], [7.874, 6.722, 1.652], [8.276, 7.176, 8.704], [9.366, 7.405, 3.912], [6.422, 4.712, 3.519], [2.148, 0.97, 0.7], [4.746, 0.897, 1.701], [2.461, 6.036, 6.854], [7.223, 1.777, 0.917], [6.307, 3.353, 6.012], [4.426, 9.15, 4.062]], "O": [[4.448, 4.348, 7.726], [6.637, 7.338, 4.465], [6.938, 9.808, 3.001], [1.077, 4.496, 4.802], [5.407, 1.735, 4.096], [0.734, 7.869, 8.057], [0.995, 2.427, 3.109], [7.735, 2.531, 8.18], [3.177, 6.988, 4.41], [8.068, 5.861, 6.096], [5.0, 6.858, 6.682], [9.38, 0.329, 4.36], [7.312, 0.935, 5.738], [8.545, 8.344, 6.324], [6.857, 4.993, 8.396], [9.504, 4.845, 2.727], [5.186, 2.724, 9.319], [9.847, 1.962, 6.405], [9.496, 4.79, 7.98], [5.812, 7.327, 9.878], [3.178, 9.068, 6.964], [4.796, 3.613, 1.552], [3.684, 4.371, 4.029], [4.324, 0.027, 9.177], [1.177, 8.804, 5.598], [9.331, 0.51, 1.58], [8.899, 0.0, 8.431], [2.286, 3.593, 9.561], [0.141, 2.284, 9.182], [2.416, 1.439, 7.985], [7.464, 9.121, 0.522], [0.695, 6.688, 1.29]], "Si": [[5.598, 2.205, 0.933], [5.881, 1.745, 5.687], [7.383, 7.53, 0.242], [0.173, 3.694, 3.731], [8.111, 5.721, 7.798], [7.166, 3.88, 4.716], [3.594, 0.031, 0.735], [9.413, 6.436, 2.339], [0.36, 8.88, 4.191], [7.739, 0.33, 1.663], [5.375, 0.356, 3.205], [4.804, 4.632, 2.909], [9.098, 8.455, 7.893], [8.766, 1.511, 5.279], [3.757, 0.475, 7.761], [4.411, 6.989, 0.709], [4.002, 5.93, 7.598], [1.765, 2.029, 9.375], [8.156, 7.256, 5.19]], "Y": [[2.742, 0.57, 5.136], [1.232, 5.921, 9.252]]}}, "run_times": ["a learned potential's quench at 7 K/ps in LAMMPS, 4 melts to a run, 4 runs (399 to 402 atoms): 4,329 to 4,925 s each on 4 vCPUs (AMD EPYC).", "a learned potential's quench of 6 small cells in LAMMPS (79 atoms): 274 s on 4 vCPUs (AMD EPYC).", "r²SCAN relaxation, 6 runs (79 to 81 atoms): 21 to 64 s each on 16 vCPUs (AMD EPYC, Intel Xeon).", "r²SCAN single point, 6 runs (79 to 81 atoms): 5 to 20 s each on 16 vCPUs (AMD EPYC, Intel Xeon).", "HSE06 single point, 6 runs (79 to 81 atoms): 12 to 48 s each on 16 vCPUs (AMD EPYC, Intel Xeon)."]}